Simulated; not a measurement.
{"series": "Core-level shifts of the host's atoms around a guest on a site of Zn next to Si on a site of Ga in crystalline InGaZnO₄, with Ga and Zn ordered in rows", "what_changes": "the guest and the charge, and with them at times the shape or the kind of site", "about": "These values are gathered from the members' own records, and the series may have further members that aren't given here. A pair of members is compared in the methods that have both. The methods disagree on it if two put it in opposite orders, each by more than any stated margin, and it's otherwise too close to tell if one is within that margin. Signs are counted likewise. A percentage is null where the mean size is within the margin. Agreement between methods doesn't show that they're right.", "quantities": [{"quantity": "the O 1s shift of any O that is bonded to H, or else of the defect's own O, or else of the one whose bonds it changes most, or if our count of bonds finds none, of the one within 5.5 Å that has the largest initial-state shift, against its own site in the perfect crystal (or, if it's on none, the mean of the sites), in eV", "methods_and_checks": ["Each is a ΔSCF shift in VASP, with a whole core hole, on r²SCAN's structure in a cell of 168 sites, and is positive for a higher binding energy. A small v is a vacancy. This method missed its lab check: r²SCAN's shifts of hosts' atoms were a mean 56% off those measured for the same bonds at surfaces, at interfaces and in films, mostly too large at charged defects and too small at neutral ones, and its shifts of guests were 89% off. That of Si–H in silicon had the wrong sign, and no metal's line was checked."], "members": [{"member": "Li_Zn–Si_Ga(0)", "note": "The O is on or near a site of its own, 1.6 Å from the nearest part of the defect, and has 1 Si at 1.64 Å, 1 Ga at 1.95 Å and 1 Li at 2.19 Å.", "r²SCAN": 0.39, "HSE06": 0.37, "PBEsol": 0.3}, {"member": "Mg_Zn–Si_Ga(+1)", "note": "The O is on or near a site of its own, 1.6 Å from the nearest part of the defect, and has 1 Si at 1.63 Å, 1 Mg at 2.01 Å and 1 Zn at 2.05 Å.", "r²SCAN": 0.9, "HSE06": 0.9, "PBEsol": 0.78}], "agreement": {"margin": 0.1, "all methods": {"on_each_member's_sign": {"agree": 2, "disagree": 0}, "on_each_pair's_order": {"agree": 1, "disagree": 0}}, "HSE06 against r²SCAN": {"on_each_member's_sign": {"agree": 2, "disagree": 0}, "on_each_pair's_order": {"agree": 1, "disagree": 0}, "mean_difference": -0.01, "mean_absolute_difference_as_percent_of_the_mean_size": 1.6, "mean_absolute_difference_in_changes_between_members_as_percent_of_their_mean_size": 3.9}, "PBEsol against r²SCAN": {"on_each_member's_sign": {"agree": 2, "disagree": 0}, "on_each_pair's_order": {"agree": 1, "disagree": 0}, "mean_difference": -0.105, "mean_absolute_difference_as_percent_of_the_mean_size": 16.3, "mean_absolute_difference_in_changes_between_members_as_percent_of_their_mean_size": 5.9}}}]}